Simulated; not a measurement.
{"formula": "K4GaBr7", "space_group": "C2", "property": "effective masses", "method": {"name": "r²SCAN+rVV10 without spin–orbit coupling or phonons, as the bare bands' conductivity masses, averaged over each edge's carriers at 300 K", "program": "The DFT code and BoltzTraP2 26.3.1", "known_error": "We have no test on bands as narrow as its holes', whose masses depend strongly on the functional, and whose real carriers often hop as small polarons, while in our tests the electrons' masses of 12 semiconductors were 8% off HSE06's."}, "notes": ["A carrier's mass is the harmonic mean over directions.", "The distance to the next band is the least at one k-point, among the states within 0.1 eV of the edge.", "A density-of-states mass gives the effective density of states at 300 K, and can lie under the conductivity mass where a band isn't parabolic.", "Values are capped at 50 mₑ. A heavier mass is only rough, and the interpolation's noise can make it far too light.", "Coordinates of k are in the reciprocal axes of the conventional cell.", "The remaining notes are on the crystal's structure and ground state.", "The gap of a halide in r²SCAN+rVV10 is typically 25 to 35% too narrow, by our tests."], "structure": {"cell": {"a": 14.254, "b": 6.56, "c": 9.858, "beta": 114.35}, "sites": [["K", "4c", 0.1094, 0, 0.7836], ["K", "4c", 0.1426, 0.4882, 0.4888], ["Ga", "2a", 0, 0.5, 0], ["Br", "2a", 0, 0.8535, 0], ["Br", "4c", 0.0855, 0.4977, 0.7892], ["Br", "4c", 0.1269, 0.9851, 0.4705], ["Br", "4c", 0.1463, 0.329, 0.1621]], "relaxed_in": "r²SCAN+rVV10", "starting_structure": "a guess, made by putting other elements into a known structure and scaling its cell"}, "values": {"electron_mass_mₑ": 1.2, "electron_masses_by_direction_mₑ": {"at 3° from a": 0.84, "at 3° from the normal to the ab plane": 1.5, "along b": 1.8}, "electron_density_of_states_mass_mₑ": 1.1, "effective_density_of_conduction_states_at_300_K_per_cm3": 2.8e+19, "conduction_bottom_at": "Γ", "distance_to_the_next_conduction_band_eV": 1.84, "hole_mass_mₑ": 9.6, "hole_masses_by_direction_mₑ": {"along a": 4.2, "along b": 16, "normal to the ab plane": "over 50"}, "hole_density_of_states_mass_mₑ": 8.2, "effective_density_of_valence_states_at_300_K_per_cm3": 5.9e+20, "valence_top_at": "zone-boundary point k = (0, 0, 0.5)", "distance_to_the_next_valence_band_eV": 0.12}, "ground_state": {"method": "r²SCAN+rVV10", "program": "dft", "energy_above_hull_meV_per_atom": 79, "magnetic_order": "none"}, "notes_on_the_results": {"notes": ["The valence band comes within 0.02 eV of its top at Γ too.", "Holes, whose edge lies at the zone-boundary point k = (0, 0, 0.5): 4.23 mₑ along a, 15.6 along b and 79 normal to the ab plane, with a harmonic mean of 9.58. Their band comes within 0.02 eV of that edge at Γ, where the gap counts as direct. Their density-of-states mass, with all bands and valleys, is 8.23 mₑ. At the edge's own wavevector, the next band lies 0.27 eV lower. Among the states within 0.1 eV of the edge, that vertical distance falls to about 0.12 eV."]}, "run_times": {"this_property": ["r²SCAN+rVV10 single point with band energies, 5 runs (12 atoms, 30 k-points): from 7 s (bands at 82 k-points) to 53 s (bands at 320 k-points) on 16 vCPUs, summing to 2.6 min.", "BoltzTraP2, band interpolation and Boltzmann transport (12 atoms, 6 bands, 221 irreducible k-points): 6 s on 4 vCPUs (AMD EPYC).", "Together these used 42 vCPU-minutes."]}}